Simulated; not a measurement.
{"material": "Ibam SiSe₂(010) on P6₃mc InN(11-20)", "family": "junctions of semiconductors and insulators", "design": {"substrate": "InN", "film": "SiSe2", "fit": 1}, "method": "One abrupt interface between two stoichiometric slabs in vacuum, at 0 K, with the film strained to the substrate. Indices are on the axes of each space group's standard setting. Each crystal was relaxed beforehand in r²SCAN+rVV10 in VASP. The learned potential PET-MAD ranked its faces and endings, and with D3 chose the arrangement, and but for magnetic metals and some other magnets set the film's thinning and inner displacements and each slab's far face, which DFT holds as they are. r²SCAN+rVV10 in our DFT code (PAW, 480 eV, dipole correction) relaxed up to 6 Å on each side of the interface, and the same atoms of each slab alone, for up to three pairs of endings. The values are those of the pair with the highest work of separation less the cost of its two cuts, which is the potential's less what the bare slabs gain in DFT. Band edges are those of the unstrained bulk crystals in HSE06, plus any spin–orbit shift from r²SCAN in VASP, lined up by the atoms' potentials in each slab's middle, and followed to the interface along any field there.", "check_against_measurements": {"summary": "The valence offsets were compared with published measurements on 103 pairs, whatever face was measured, and the conduction offsets on 40, many of them derived from measured gaps. They were 0.91 and 0.93 eV off (root mean square). Half of the valence offsets were within 0.38 eV, but 19 missed by over 1 eV, and the worst by 3.9 eV. Sorted afterwards, those with a face that is said to be made neutral by a partly filled plane, or with a warning of a field, did no better than predicting no change, and those with a gap of over 6 eV were about 1.2 eV off. The work and the dipole are unchecked. About a fifth of the library was added after this comparison: most of its magnets, ordered alloys and semimetals, every crystal of over 24 atoms, and those with Pr, Nd or a noble gas.", "properties": {"valence offset": {"bar": "missed, with a mean error in a change of 0.92 eV, against a bar of 0.35 and 1.76 for predicting no change", "least_change_taken_as_resolved": "0.95 eV"}, "conduction offset": {"bar": "missed, with a mean error in a change of 0.70 eV, against a bar of 0.35 and 1.42 for predicting no change", "least_change_taken_as_resolved": "0.95 eV"}}}, "known_limit": "Our DFT code often warns that a k-mesh, which is shifted off Γ, lacks the crystal's symmetry. For 107 bulk crystals with that warning, the HSE06 gaps were within 0.1 eV of VASP's. Its effect on the slabs is untested.", "warnings": ["Nothing tests how far the two crystals would react in time, or whether this interface could be grown. Other faces, endings or oxygen contents can give very different values."], "caution": "Some of these results are doubtful; see the notes after them.", "substrate": {"formula": "InN", "space_group": "P6_3mc", "lattice_lengths_A": [3.54, 3.54, 5.723], "face": "(11-20)", "cells_in_the_ending": 1, "outer_planes_before_relaxing": "In₂N₂, In₂N₂ at 1.8 Å", "on_the_relaxed_bare_face": "each element's outermost atom lies at a depth of 0.0 Å for N and 0.2 Å for In", "hse06_gap_eV": 0.68, "r2scan_rvv10_gap_without_spin_orbit_coupling_eV": 0.04, "spin_orbit_coupling_included": true, "bare_ionisation_energy_eV": 5.96, "bare_electron_affinity_eV": 5.27}, "film": {"formula": "SiSe2", "space_group": "Ibam", "lattice_lengths_A": [6.008, 9.642, 5.851], "face": "(010)", "cells_in_the_ending": 1, "outer_planes_before_relaxing": "Se₂, Si₂ at 1.2 Å, Se₂ at 2.4 Å", "on_the_relaxed_bare_face": "each element's outermost atom lies at a depth of 0.0 Å for Se and 1.2 Å for Si", "note": "The lattice lengths are the unstrained crystal's, and the bare levels the strained film's.", "hse06_gap_eV": 2.66, "r2scan_rvv10_gap_without_spin_orbit_coupling_eV": 2.04, "spin_orbit_coupling_included": true, "bare_ionisation_energy_eV": 6.18, "bare_electron_affinity_eV": 3.53}, "fit": "1 cell of SiSe₂(010) on 1 of InN(11-20), with [001] along [0001], in 35.1 Å² and 76 atoms; the film is strained by +2.1% and −2.2% in the plane and +0.6% along its normal", "values": {"valence_offset_eV": -0.96, "conduction_offset_eV": 1.02, "work_of_separation_J_per_m2": 0.45, "shortest_distance_across_A": 2.97, "interface_dipole_eV": -0.73, "alignment": "straddling (type I), with the lower conduction edge in InN and the higher valence edge in InN"}, "standard_errors": {}, "definitions": {"valence_offset_eV": "The film's valence edge less the substrate's.", "conduction_offset_eV": "The film's conduction edge less the substrate's.", "work_of_separation_J_per_m2": "The energy to part the interface into two relaxed slabs, with the film still strained.", "shortest_distance_across_A": "The shortest distance between an atom of the substrate and one of the film.", "interface_dipole_eV": "How far joining raises the film's levels against the substrate's, from where a common vacuum level puts them."}, "search": ["the learned potential PET-MAD, with D3's dispersion, relaxed 32 placings, and has a work of separation of 0.44 J/m² for this one", "InN ends, before relaxing and in one cell of its face, in In₂N₂, In₂N₂ at 1.8 Å", "SiSe₂ ends, before relaxing and in one cell of its face, in Se₂, Si₂ at 1.2 Å, Se₂ at 2.4 Å"], "other_endings": [], "bonding": "shortest distance across 2.97 Å (Se–In, the film's atom first); contacts within 1.17 times their covalent radii and 0.7 Å of both atoms' shortest: Se–In 5.7 per nm² at 2.97 Å", "structure": {"cell_A": [[5.723, 0.0, 0.0], [0.0, 6.132, 0.0], [0.0, 0.0, 53.76]], "symbols": "In In N N In In N N In In N N In In N N In In N N In In N N In In N N In In N N In In N N In In N N In In N N In In N N In In N N Se Se Si Si Se Se Se Se Si Si Se Se Se Se Si Si Se Se Se Se Si Si Se Se", "substrate_atoms": 52, "positions_from_the_learned_potential_A": [[5.6, 3.88, 6.91], [2.74, 2.25, 6.91], [3.57, 4.13, 6.66], [0.71, 2.0, 6.66], [0.01, 0.99, 8.41], [2.87, 5.14, 8.41], [3.57, 1.03, 8.46], [0.71, 5.1, 8.46], [0.0, 4.08, 10.25], [2.87, 2.05, 10.25], [3.56, 4.1, 10.21], [0.7, 2.03, 10.21], [0.01, 1.02, 11.99], [2.87, 5.11, 11.99], [3.57, 1.02, 11.99], [0.7, 5.11, 11.99], [0.01, 4.09, 13.76], [2.87, 2.04, 13.76], [3.57, 4.09, 13.76], [0.7, 2.04, 13.76], [0.01, 1.02, 15.53], [2.87, 5.11, 15.53], [3.57, 1.02, 15.53], [0.7, 5.11, 15.53], [0.01, 4.09, 17.3], [2.87, 2.04, 17.3], [3.57, 4.09, 17.3], [0.7, 2.04, 17.3], [0.01, 1.02, 19.07], [2.87, 5.11, 19.07], [3.57, 1.02, 19.07], [0.7, 5.11, 19.07], [0.01, 4.09, 20.84], [2.87, 2.04, 20.84], [3.57, 4.09, 20.84], [0.7, 2.04, 20.84], [0.01, 1.02, 22.61], [2.87, 5.11, 22.61], [3.57, 1.02, 22.61], [0.7, 5.11, 22.61], [0.0, 4.08, 24.36], [2.87, 2.05, 24.36], [3.56, 4.1, 24.39], [0.7, 2.04, 24.39], [0.01, 1.01, 26.2], [2.88, 5.13, 26.2], [3.57, 1.03, 26.13], [0.71, 5.11, 26.13], [5.62, 3.93, 27.72], [2.75, 2.21, 27.71], [3.57, 4.12, 27.94], [0.71, 2.02, 27.94], [1.18, 1.8, 47.1], [4.04, 4.34, 47.1], [5.48, 3.07, 45.88], [2.61, 3.07, 45.87], [1.18, 4.35, 44.66], [4.05, 1.78, 44.66], [4.05, 4.86, 42.26], [1.19, 1.27, 42.26], [2.62, 6.13, 41.03], [5.48, 0.0, 41.03], [4.05, 1.27, 39.8], [1.19, 4.87, 39.8], [1.19, 1.8, 37.41], [4.05, 4.33, 37.41], [5.48, 3.06, 36.18], [2.62, 3.07, 36.18], [1.18, 4.34, 34.95], [4.05, 1.8, 34.95], [4.01, 4.85, 32.58], [1.15, 1.29, 32.58], [2.62, 0.07, 31.39], [5.49, 6.07, 31.38], [4.1, 1.33, 30.21], [1.24, 4.81, 30.21]], "relaxed_positions_A": [[5.6, 3.88, 6.91], [2.74, 2.25, 6.91], [3.57, 4.13, 6.66], [0.71, 2.0, 6.66], [0.01, 0.99, 8.41], [2.87, 5.14, 8.41], [3.57, 1.03, 8.46], [0.71, 5.1, 8.46], [0.0, 4.08, 10.25], [2.87, 2.05, 10.25], [3.56, 4.1, 10.21], [0.7, 2.03, 10.21], [0.01, 1.02, 11.99], [2.87, 5.11, 11.99], [3.57, 1.02, 11.99], [0.7, 5.11, 11.99], [0.01, 4.09, 13.76], [2.87, 2.04, 13.76], [3.57, 4.09, 13.76], [0.7, 2.04, 13.76], [0.01, 1.02, 15.53], [2.87, 5.11, 15.53], [3.57, 1.02, 15.53], [0.7, 5.11, 15.53], [0.01, 4.09, 17.3], [2.87, 2.04, 17.3], [3.57, 4.09, 17.3], [0.7, 2.04, 17.3], [0.01, 1.02, 19.07], [2.87, 5.11, 19.07], [3.57, 1.02, 19.07], [0.7, 5.11, 19.07], [0.01, 4.09, 20.84], [2.87, 2.04, 20.84], [3.57, 4.09, 20.84], [0.7, 2.04, 20.84], [0.01, 1.02, 22.61], [2.87, 5.11, 22.61], [3.57, 1.02, 22.61], [0.7, 5.11, 22.61], [0.0, 4.08, 24.36], [2.86, 2.05, 24.36], [3.55, 4.1, 24.39], [0.69, 2.03, 24.39], [0.0, 1.0, 26.19], [2.86, 5.13, 26.19], [3.56, 1.03, 26.14], [0.7, 5.11, 26.14], [5.6, 3.93, 27.72], [2.74, 2.21, 27.72], [3.55, 4.13, 27.96], [0.69, 2.01, 27.96], [1.18, 1.8, 47.09], [4.04, 4.34, 47.09], [5.47, 3.07, 45.86], [2.61, 3.07, 45.86], [1.18, 4.35, 44.65], [4.04, 1.78, 44.65], [4.05, 4.86, 42.25], [1.18, 1.27, 42.25], [2.61, 6.13, 41.02], [5.47, 0.0, 41.02], [4.04, 1.27, 39.79], [1.18, 4.86, 39.79], [1.18, 1.8, 37.4], [4.04, 4.33, 37.4], [5.47, 3.06, 36.17], [2.61, 3.07, 36.17], [1.18, 4.34, 34.94], [4.04, 1.8, 34.94], [4.04, 4.85, 32.58], [1.18, 1.29, 32.58], [2.65, 0.06, 31.37], [5.51, 6.08, 31.37], [4.11, 1.34, 30.2], [1.25, 4.8, 30.2]], "largest_force_eV_per_A": 0.023}, "notes_on_the_results": {"warnings": ["r²SCAN all but closes InN's gap, so its edges are less sure."]}, "run_times": ["structure search with the learned potential PET-MAD and D3 (76 atoms): 108 s on 16 vCPUs (Intel Xeon).", "r²SCAN+rVV10 potentials and edges of a bulk crystal in our DFT code, 2 runs (4 to 6 atoms): 4 to 6 s each on 16 vCPUs (AMD EPYC).", "HSE06 band edges of a bulk crystal in our DFT code, 2 runs (4 to 6 atoms): 6 to 11 s each on 16 vCPUs (AMD EPYC).", "r²SCAN+rVV10 relaxation of a slab in our DFT code, 3 runs (24 to 76 atoms): 41 to 116 s each on 16 vCPUs (AMD EPYC).", "r²SCAN+rVV10 single point of a slab in our DFT code, 3 runs (24 to 76 atoms): 17 to 119 s each on 16 vCPUs (AMD EPYC, Intel Xeon)."]}